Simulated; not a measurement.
{"formula": "FrK3S2", "space_group": "Pmc2_1", "property": "Bader charges", "method": {"name": "r²SCAN+rVV10, with Bader's analysis of the density", "program": "our DFT code", "known_error": "In our tests on over 100 crystals, our DFT code's and VASP's mean charges of an element differed by 0.01 e in the median, and by about 0.3 e at most, in perchlorates, where our DFT code's match a calculation with all the electrons."}, "notes": ["A Bader charge is not an oxidation state: in a salt it's usually smaller, and in an alloy it also counts how the atoms share the space.", "Our own script averages the atoms' charges, and gives any maximum of the density on a bond between two like atoms of a non-metal or metalloid to those atoms.", "The values leave out spin–orbit coupling.", "The remaining notes are on the crystal's structure and ground state.", "Nearly all the compounds of Fr from which the hull is built are copies of like elements' compounds, so a missing competing phase is likelier than usual.", "The gap in r²SCAN+rVV10 is typically 20 to 30% too narrow, by our tests."], "values": {"mean_charges_e": {"Fr": 0.73, "K": 0.78, "S": -1.53}, "mean_basin_volumes_Å3": {"Fr": 41.9, "K": 22.7, "S": 43.2}}, "structure": {"cell": {"a": 5.043, "b": 9.419, "c": 8.272}, "sites": [["Fr", "2a", 0, 0.0702, 0], ["K", "2a", 0, 0.3293, 0.3762], ["K", "2b", 0.5, 0.1776, 0.6724], ["K", "2b", 0.5, 0.4322, 0.0489], ["S", "2a", 0, 0.366, 0.7526], ["S", "2b", 0.5, 0.1547, 0.2879]], "relaxed_in": "r²SCAN+rVV10", "starting_structure": "a guess, made by putting other elements into another crystal's structure, with its cell estimated from like compounds, by learned potentials and a fit to DFT's volumes"}, "ground_state": {"method": "r²SCAN+rVV10", "program": "our DFT code", "energy_above_hull_meV_per_atom": 20, "magnetic_order": "none"}, "run_times": {"this_property": ["Our DFT code, r²SCAN+rVV10 single point with Bader charges (12 atoms, 108 k-points): 63 s on 4 vCPUs (Intel Xeon)."]}}